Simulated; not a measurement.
{"material": "R-3c AlF₃(01-12) on Pnma Ca₂Ge(001)", "family": "junctions of semiconductors and insulators", "design": {"substrate": "Ca2Ge", "film": "AlF3", "fit": 1}, "method": "One abrupt interface between two stoichiometric slabs in vacuum, at 0 K, with the film strained to the substrate. Indices are on the axes of each space group's standard setting. Each crystal was relaxed beforehand in r²SCAN+rVV10 in VASP. The learned potential PET-MAD ranked its faces and endings, and with D3 chose the arrangement, and but for magnetic metals and some other magnets set the film's thinning and inner displacements and each slab's far face, which DFT holds as they are. r²SCAN+rVV10 in our DFT code (PAW, 480 eV, dipole correction) relaxed up to 6 Å on each side of the interface, and the same atoms of each slab alone, for up to three pairs of endings. The values are those of the pair with the highest work of separation less the cost of its two cuts, which is the potential's less what the bare slabs gain in DFT. Band edges are those of the unstrained bulk crystals in HSE06, plus any spin–orbit shift from r²SCAN in VASP, lined up by the atoms' potentials in each slab's middle, and followed to the interface along any field there.", "check_against_measurements": {"summary": "The valence offsets were compared with published measurements on 103 pairs, whatever face was measured, and the conduction offsets on 40, many of them derived from measured gaps. They were 0.91 and 0.93 eV off (root mean square). Half of the valence offsets were within 0.38 eV, but 19 missed by over 1 eV, and the worst by 3.9 eV. Sorted afterwards, those with a face that is said to be made neutral by a partly filled plane, or with a warning of a field, did no better than predicting no change, and those with a gap of over 6 eV were about 1.2 eV off. The work and the dipole are unchecked. About a fifth of the library was added after this comparison: most of its magnets, ordered alloys and semimetals, every crystal of over 24 atoms, and those with Pr, Nd or a noble gas.", "properties": {"valence offset": {"bar": "missed, with a mean error in a change of 0.92 eV, against a bar of 0.35 and 1.76 for predicting no change", "least_change_taken_as_resolved": "0.95 eV"}, "conduction offset": {"bar": "missed, with a mean error in a change of 0.70 eV, against a bar of 0.35 and 1.42 for predicting no change", "least_change_taken_as_resolved": "0.95 eV"}}}, "known_limit": "Our DFT code often warns that a k-mesh, which is shifted off Γ, lacks the crystal's symmetry. For 107 bulk crystals with that warning, the HSE06 gaps were within 0.1 eV of VASP's. Its effect on the slabs is untested.", "warnings": ["Nothing tests how far the two crystals would react in time, or whether this interface could be grown. Other faces, endings or oxygen contents can give very different values."], "caution": "Some of these results are doubtful; see the notes after them.", "substrate": {"formula": "Ca2Ge", "space_group": "Pnma", "lattice_lengths_A": [7.615, 4.823, 8.999], "face": "(001)", "cells_in_the_ending": 1, "outer_planes_before_relaxing": "Ca, CaGe at 0.8 Å, CaGe at 2.4 Å", "on_the_relaxed_bare_face": "each element's outermost atom lies at a depth of 0.0 Å for Ca and 0.7 Å for Ge", "hse06_gap_eV": 0.69, "r2scan_rvv10_gap_without_spin_orbit_coupling_eV": 0.56, "spin_orbit_coupling_included": true, "bare_ionisation_energy_eV": 2.73, "bare_electron_affinity_eV": 2.03}, "film": {"formula": "AlF3", "space_group": "R-3c", "lattice_lengths_A": [4.795, 4.795, 12.48], "face": "(01-12)", "cells_in_the_ending": 1, "outer_planes_before_relaxing": "F, F₂ at 1.4 Å, Al₂ at 1.7 Å, F₂ at 2.1 Å (the cut goes through a plane of F₂, and leaves it partly filled, with F)", "on_the_relaxed_bare_face": "each element's outermost atom lies at a depth of 0.0 Å for F and 1.6 Å for Al", "note": "The lattice lengths are the unstrained crystal's, and the bare levels the strained film's.", "hse06_gap_eV": 10.75, "r2scan_rvv10_gap_without_spin_orbit_coupling_eV": 9.22, "spin_orbit_coupling_included": false, "bare_ionisation_energy_eV": 13.53, "bare_electron_affinity_eV": 2.78}, "fit": "3 cells of AlF₃(01-12) on 2 of Ca₂Ge(001), with [2-1-10] along [010], in 73.5 Å² and 204 atoms; the film is strained by +1.6% and +0.6% in the plane and +0.2% along its normal", "values": {"valence_offset_eV": -8.04, "conduction_offset_eV": 2.01, "work_of_separation_J_per_m2": 0.81, "shortest_distance_across_A": 2.23, "interface_dipole_eV": 2.76, "alignment": "straddling (type I), with the lower conduction edge in Ca₂Ge and the higher valence edge in Ca₂Ge"}, "standard_errors": {}, "definitions": {"valence_offset_eV": "The film's valence edge less the substrate's.", "conduction_offset_eV": "The film's conduction edge less the substrate's.", "work_of_separation_J_per_m2": "The energy to part the interface into two relaxed slabs, with the film still strained.", "shortest_distance_across_A": "The shortest distance between an atom of the substrate and one of the film.", "interface_dipole_eV": "How far joining raises the film's levels against the substrate's, from where a common vacuum level puts them."}, "search": ["the learned potential PET-MAD, with D3's dispersion, relaxed 32 placings, and has a work of separation of 1.10 J/m² for this one", "Ca₂Ge ends, before relaxing and in one cell of its face, in Ca, CaGe at 0.8 Å, CaGe at 2.4 Å", "AlF₃ ends, before relaxing and in one cell of its face, in F, F₂ at 1.4 Å, Al₂ at 1.7 Å, F₂ at 2.1 Å (the cut goes through a plane of F₂, and leaves it partly filled, with F)"], "other_endings": [], "bonding": "shortest distance across 2.23 Å (F–Ca, the film's atom first); contacts within 1.17 times their covalent radii and 0.7 Å of both atoms' shortest: F–Ca 8.2 per nm² at 2.23–2.62 Å, Al–Ge 1.4 per nm² at 2.79 Å", "structure": {"cell_A": [[4.823, 0.0, 0.0], [0.0, 15.231, 0.0], [0.0, 0.0, 56.0]], "symbols": "Ca Ge Ca Ca Ge Ca Ca Ge Ca Ca Ge Ca Ca Ge Ca Ca Ge Ca Ca Ge Ca Ca Ge Ca Ca Ge Ca Ca Ge Ca Ca Ge Ca Ca Ge Ca Ca Ge Ca Ca Ge Ca Ca Ge Ca Ca Ge Ca Ca Ge Ca Ca Ge Ca Ca Ge Ca Ca Ge Ca F F F Al Al F F F F F F Al Al F F F F F F Al Al F F F F F F Al Al F F F F F F Al Al F F F F F F Al Al F F F F F F Al Al F F F F F F Al Al F F F F F F Al Al F F F F F F Al Al F F F F F F Al Al F F F F F F Al Al F F F F F F Al Al F F F F F F Al Al F F F F F F Al Al F F F F F F Al Al F F F F F F Al Al F F F F F F Al Al F F F", "substrate_atoms": 60, "positions_from_the_learned_potential_A": [[3.62, 3.53, 6.65], [1.2, 1.95, 7.31], [1.2, 6.62, 7.31], [3.61, 1.08, 8.81], [3.61, 5.69, 8.93], [1.2, 3.7, 9.7], [1.21, 7.52, 10.98], [3.62, 1.93, 11.66], [3.62, 4.98, 11.9], [1.21, 2.63, 13.27], [1.21, 5.68, 13.51], [3.62, 0.14, 14.19], [3.62, 3.95, 15.48], [1.21, 1.88, 16.16], [1.21, 6.44, 16.4], [3.62, 1.17, 17.77], [3.62, 5.74, 18.01], [1.21, 3.67, 18.69], [1.21, 7.47, 19.98], [3.62, 1.93, 20.66], [3.62, 4.98, 20.9], [1.21, 2.63, 22.27], [1.21, 5.68, 22.51], [3.64, 0.12, 23.22], [3.57, 3.89, 24.58], [1.11, 1.7, 25.27], [1.2, 6.6, 25.39], [3.49, 0.65, 27.04], [3.58, 5.86, 26.99], [1.02, 3.93, 27.4], [3.62, 11.15, 6.65], [1.2, 9.57, 7.31], [1.2, 14.23, 7.31], [3.61, 8.7, 8.81], [3.61, 13.31, 8.93], [1.2, 11.32, 9.7], [1.21, 15.13, 10.98], [3.62, 9.55, 11.66], [3.62, 12.6, 11.9], [1.21, 10.25, 13.27], [1.21, 13.3, 13.51], [3.62, 7.76, 14.19], [3.62, 11.56, 15.48], [1.21, 9.49, 16.16], [1.21, 14.06, 16.4], [3.62, 8.79, 17.77], [3.62, 13.35, 18.01], [1.21, 11.28, 18.69], [1.21, 15.09, 19.98], [3.62, 9.55, 20.66], [3.62, 12.6, 20.9], [1.21, 10.25, 22.27], [1.21, 13.3, 22.51], [3.62, 7.74, 23.21], [3.66, 11.4, 24.44], [1.24, 9.49, 25.04], [1.22, 13.84, 25.44], [3.64, 8.78, 26.81], [3.74, 12.76, 27.13], [1.34, 11.27, 27.59], [3.76, 5.7, 49.35], [0.88, 4.68, 47.95], [0.54, 2.19, 47.98], [4.25, 5.8, 47.76], [1.8, 3.27, 47.41], [2.88, 1.88, 47.31], [3.23, 4.31, 47.27], [1.28, 3.33, 45.76], [4.66, 5.87, 45.9], [3.23, 2.36, 44.44], [2.79, 4.89, 44.44], [1.81, 3.42, 44.06], [4.22, 5.95, 44.14], [0.37, 4.47, 43.76], [0.82, 1.93, 43.76], [3.75, 6.06, 42.36], [2.27, 3.52, 42.36], [0.83, 5.1, 40.96], [0.37, 2.57, 40.96], [4.22, 6.16, 40.63], [1.81, 3.62, 40.63], [2.78, 2.13, 40.3], [3.24, 4.67, 40.3], [1.34, 3.72, 38.9], [4.68, 6.26, 38.9], [3.24, 2.77, 37.5], [2.78, 5.31, 37.5], [1.8, 3.82, 37.17], [4.22, 6.36, 37.17], [0.37, 4.87, 36.83], [0.82, 2.33, 36.83], [3.75, 6.46, 35.43], [2.27, 3.92, 35.43], [0.81, 5.49, 33.99], [0.37, 2.97, 34.1], [4.21, 6.54, 33.67], [1.8, 4.0, 33.75], [2.8, 2.5, 33.4], [3.21, 5.06, 33.31], [1.23, 4.03, 31.99], [4.7, 6.6, 31.85], [3.34, 3.19, 31.09], [2.91, 5.57, 30.49], [1.95, 4.1, 30.39], [4.28, 6.65, 30.06], [0.62, 5.17, 29.75], [0.56, 2.7, 29.79], [2.61, 3.45, 28.88], [3.76, 0.62, 49.35], [0.88, 14.83, 47.95], [0.54, 12.34, 47.98], [4.25, 0.72, 47.76], [1.8, 13.43, 47.41], [2.88, 12.04, 47.31], [3.23, 14.46, 47.27], [1.28, 13.48, 45.76], [4.66, 0.8, 45.9], [3.23, 12.51, 44.44], [2.79, 15.04, 44.44], [1.81, 13.57, 44.06], [4.22, 0.87, 44.14], [0.37, 14.62, 43.76], [0.82, 12.08, 43.76], [3.75, 0.98, 42.36], [2.27, 13.67, 42.36], [0.83, 0.03, 40.96], [0.37, 12.72, 40.96], [4.22, 1.08, 40.63], [1.81, 13.77, 40.63], [2.78, 12.28, 40.3], [3.24, 14.82, 40.3], [1.34, 13.87, 38.9], [4.68, 1.18, 38.9], [3.24, 12.92, 37.5], [2.78, 0.23, 37.5], [1.8, 13.97, 37.17], [4.22, 1.28, 37.17], [0.37, 15.02, 36.83], [0.82, 12.49, 36.83], [3.75, 1.38, 35.43], [2.27, 14.07, 35.43], [0.84, 0.4, 34.13], [0.37, 13.11, 33.98], [4.24, 1.46, 33.81], [1.81, 14.18, 33.72], [2.78, 12.71, 33.32], [3.25, 0.01, 33.34], [1.29, 14.34, 31.96], [0.11, 1.52, 32.15], [3.19, 13.49, 30.51], [2.65, 0.87, 30.75], [1.73, 14.53, 30.23], [4.19, 1.72, 30.64], [0.12, 0.28, 29.94], [0.84, 13.01, 29.83], [2.13, 15.09, 28.63], [3.76, 10.77, 49.35], [0.88, 9.75, 47.95], [0.54, 7.26, 47.98], [4.25, 10.87, 47.76], [1.8, 8.35, 47.41], [2.88, 6.96, 47.31], [3.23, 9.38, 47.27], [1.28, 8.4, 45.76], [4.66, 10.95, 45.9], [3.23, 7.43, 44.44], [2.79, 9.97, 44.44], [1.81, 8.49, 44.06], [4.22, 11.03, 44.14], [0.37, 9.54, 43.76], [0.82, 7.01, 43.76], [3.75, 11.13, 42.36], [2.27, 8.59, 42.36], [0.83, 10.18, 40.96], [0.37, 7.64, 40.96], [4.22, 11.23, 40.63], [1.81, 8.69, 40.63], [2.78, 7.21, 40.3], [3.24, 9.75, 40.3], [1.34, 8.8, 38.9], [4.68, 11.33, 38.9], [3.24, 7.84, 37.5], [2.78, 10.38, 37.5], [1.8, 8.9, 37.17], [4.22, 11.43, 37.17], [0.37, 9.95, 36.83], [0.82, 7.41, 36.83], [3.75, 11.54, 35.43], [2.27, 9.0, 35.43], [0.81, 10.57, 33.94], [0.39, 8.02, 33.95], [4.2, 11.64, 33.68], [1.81, 9.09, 33.7], [2.81, 7.62, 33.31], [3.22, 10.16, 33.31], [1.36, 9.19, 31.88], [4.61, 11.77, 31.85], [3.21, 8.12, 30.38], [2.77, 10.84, 30.39], [1.82, 9.26, 30.19], [4.14, 12.01, 30.11], [0.38, 10.45, 29.7], [0.77, 7.83, 29.73], [2.26, 9.38, 28.47]], "relaxed_positions_A": [[3.62, 3.53, 6.65], [1.2, 1.95, 7.31], [1.2, 6.62, 7.31], [3.61, 1.08, 8.81], [3.61, 5.69, 8.93], [1.2, 3.7, 9.7], [1.21, 7.52, 10.98], [3.62, 1.93, 11.66], [3.62, 4.98, 11.9], [1.21, 2.63, 13.27], [1.21, 5.68, 13.51], [3.62, 0.14, 14.19], [3.62, 3.95, 15.48], [1.21, 1.88, 16.16], [1.21, 6.44, 16.4], [3.62, 1.17, 17.77], [3.62, 5.74, 18.01], [1.21, 3.67, 18.69], [1.21, 7.47, 19.98], [3.62, 1.93, 20.66], [3.62, 4.98, 20.9], [1.21, 2.63, 22.27], [1.21, 5.68, 22.51], [3.63, 0.13, 23.19], [3.59, 3.92, 24.6], [1.08, 1.68, 25.25], [1.22, 6.64, 25.39], [3.47, 0.64, 26.97], [3.61, 5.89, 27.02], [1.05, 3.92, 27.38], [3.62, 11.15, 6.65], [1.2, 9.57, 7.31], [1.2, 14.23, 7.31], [3.61, 8.7, 8.81], [3.61, 13.31, 8.93], [1.2, 11.32, 9.7], [1.21, 15.13, 10.98], [3.62, 9.55, 11.66], [3.62, 12.6, 11.9], [1.21, 10.25, 13.27], [1.21, 13.3, 13.51], [3.62, 7.76, 14.19], [3.62, 11.56, 15.48], [1.21, 9.49, 16.16], [1.21, 14.06, 16.4], [3.62, 8.79, 17.77], [3.62, 13.35, 18.01], [1.21, 11.28, 18.69], [1.21, 15.09, 19.98], [3.62, 9.55, 20.66], [3.62, 12.6, 20.9], [1.21, 10.25, 22.27], [1.21, 13.3, 22.51], [3.62, 7.77, 23.16], [3.65, 11.42, 24.41], [1.23, 9.52, 25.02], [1.2, 13.79, 25.47], [3.62, 8.85, 26.73], [3.74, 12.68, 27.11], [1.33, 11.23, 27.56], [3.75, 5.7, 49.3], [0.87, 4.67, 47.89], [0.53, 2.19, 47.93], [4.24, 5.79, 47.7], [1.79, 3.27, 47.36], [2.87, 1.88, 47.26], [3.22, 4.31, 47.22], [1.28, 3.33, 45.71], [4.65, 5.87, 45.85], [3.22, 2.36, 44.38], [2.78, 4.89, 44.38], [1.8, 3.42, 44.0], [4.22, 5.95, 44.08], [0.36, 4.47, 43.7], [0.82, 1.93, 43.7], [3.74, 6.06, 42.31], [2.26, 3.52, 42.31], [0.82, 5.1, 40.91], [0.36, 2.57, 40.91], [4.21, 6.16, 40.57], [1.8, 3.62, 40.57], [2.78, 2.13, 40.24], [3.23, 4.67, 40.24], [1.33, 3.72, 38.84], [4.68, 6.26, 38.84], [3.23, 2.77, 37.44], [2.77, 5.31, 37.44], [1.8, 3.82, 37.11], [4.21, 6.36, 37.11], [0.36, 4.87, 36.78], [0.82, 2.33, 36.78], [3.74, 6.46, 35.38], [2.26, 3.92, 35.38], [0.8, 5.48, 33.97], [0.37, 2.95, 34.05], [4.22, 6.54, 33.54], [1.79, 4.01, 33.68], [2.79, 2.5, 33.38], [3.2, 5.05, 33.29], [1.24, 4.05, 31.95], [4.68, 6.58, 31.82], [3.29, 3.11, 31.08], [2.98, 5.47, 30.43], [1.94, 4.06, 30.33], [4.19, 6.58, 29.66], [0.67, 5.14, 29.66], [0.57, 2.69, 29.84], [2.62, 3.34, 28.85], [3.75, 0.62, 49.3], [0.87, 14.83, 47.89], [0.53, 12.34, 47.93], [4.24, 0.72, 47.7], [1.79, 13.43, 47.36], [2.87, 12.04, 47.26], [3.22, 14.46, 47.22], [1.28, 13.48, 45.71], [4.65, 0.8, 45.85], [3.22, 12.51, 44.38], [2.78, 15.04, 44.38], [1.8, 13.57, 44.0], [4.22, 0.87, 44.08], [0.36, 14.62, 43.7], [0.82, 12.08, 43.7], [3.74, 0.98, 42.31], [2.26, 13.67, 42.31], [0.82, 0.03, 40.91], [0.36, 12.72, 40.91], [4.21, 1.08, 40.57], [1.8, 13.77, 40.57], [2.78, 12.28, 40.24], [3.23, 14.82, 40.24], [1.33, 13.87, 38.84], [4.68, 1.18, 38.84], [3.23, 12.92, 37.44], [2.77, 0.23, 37.44], [1.8, 13.97, 37.11], [4.21, 1.28, 37.11], [0.36, 15.02, 36.78], [0.82, 12.48, 36.78], [3.74, 1.38, 35.38], [2.26, 14.07, 35.38], [0.82, 0.38, 34.09], [0.37, 13.09, 33.93], [4.23, 1.46, 33.74], [1.79, 14.16, 33.65], [2.77, 12.7, 33.29], [3.23, 0.01, 33.31], [1.28, 14.33, 31.92], [0.08, 1.49, 32.1], [3.18, 13.45, 30.5], [2.66, 0.8, 30.71], [1.73, 14.48, 30.17], [4.17, 1.68, 30.57], [0.14, 0.26, 29.9], [0.82, 12.97, 29.82], [2.16, 15.04, 28.59], [3.75, 10.77, 49.3], [0.87, 9.75, 47.89], [0.53, 7.26, 47.93], [4.24, 10.87, 47.7], [1.79, 8.35, 47.36], [2.87, 6.96, 47.26], [3.22, 9.38, 47.22], [1.28, 8.4, 45.71], [4.65, 10.95, 45.85], [3.22, 7.43, 44.38], [2.78, 9.97, 44.38], [1.8, 8.49, 44.0], [4.22, 11.03, 44.08], [0.36, 9.54, 43.7], [0.82, 7.01, 43.7], [3.74, 11.13, 42.31], [2.26, 8.59, 42.31], [0.82, 10.18, 40.91], [0.36, 7.64, 40.91], [4.21, 11.23, 40.57], [1.8, 8.69, 40.57], [2.78, 7.21, 40.24], [3.23, 9.75, 40.24], [1.33, 8.8, 38.84], [4.68, 11.33, 38.84], [3.23, 7.84, 37.44], [2.77, 10.38, 37.44], [1.8, 8.89, 37.11], [4.21, 11.43, 37.11], [0.36, 9.95, 36.78], [0.82, 7.41, 36.78], [3.74, 11.53, 35.38], [2.26, 9.0, 35.38], [0.79, 10.56, 33.89], [0.38, 8.02, 33.93], [4.19, 11.62, 33.58], [1.8, 9.07, 33.62], [2.79, 7.61, 33.28], [3.2, 10.16, 33.28], [1.36, 9.15, 31.83], [4.57, 11.76, 31.79], [3.14, 8.01, 30.29], [2.77, 10.75, 30.37], [1.79, 9.19, 30.12], [4.09, 11.96, 29.97], [0.38, 10.41, 29.67], [0.7, 7.81, 29.67], [2.25, 9.34, 28.42]], "largest_force_eV_per_A": 0.064}, "notes_on_the_results": {"warnings": ["AlF₃'s bare levels, and so the dipole, are those of its partly filled plane, and may be far from a real surface's. So may the line-up, where the crystals hardly bond."]}, "run_times": ["structure search with the learned potential PET-MAD and D3 (204 atoms): 767 s on 16 vCPUs (Intel Xeon).", "r²SCAN+rVV10 potentials and edges of a bulk crystal in our DFT code, 2 runs (8 to 12 atoms): 6 to 9 s each on 16 vCPUs (AMD EPYC).", "HSE06 band edges of a bulk crystal in our DFT code, 2 runs (8 to 12 atoms): 10 s each on 16 vCPUs (AMD EPYC, Intel Xeon).", "r²SCAN+rVV10 relaxation of a slab in our DFT code, 3 runs (60 to 204 atoms): 89 to 2,409 s each on 16 vCPUs (AMD EPYC, Intel Xeon).", "r²SCAN+rVV10 single point of a slab in our DFT code, 3 runs (60 to 204 atoms): 91 to 299 s each on 16 vCPUs (AMD EPYC, Intel Xeon)."]}